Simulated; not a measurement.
{"formula": "Na2CdSi2S6", "space_group": "Cc", "property": "Bader charges", "method": {"name": "r²SCAN, with Bader's analysis of the density", "program": "our DFT code", "known_error": "In our tests on over 100 crystals, our DFT code's and VASP's mean charges of an element differed by 0.01 e in the median, and by about 0.3 e at most, in perchlorates, where our DFT code's match a calculation with all the electrons."}, "notes": ["Sites are numbered by element in the order of the structure's list, and are given only where an element's atoms differ by 0.05 e or more.", "A Bader charge is not an oxidation state: in a salt it's usually smaller, and in an alloy it also counts how the atoms share the space.", "Our own script averages the atoms' charges, and gives any maximum of the density on a bond between two like atoms of a non-metal or metalloid to those atoms.", "The remaining notes are on the crystal's structure and ground state.", "The gap in r²SCAN is typically 20 to 30% too narrow, by our tests."], "values": {"mean_charges_e": {"Na": 0.88, "Cd": 0.94, "Si": 2.69, "S": -1.35}, "charges_of_unlike_sites_e": {"S1": -1.41, "S2": -1.3, "S3": -1.31, "S4": -1.29, "S5": -1.34, "S6": -1.43}, "mean_basin_volumes_Å3": {"Na": 10.6, "Cd": 19.6, "Si": 5.7, "S": 34.2}}, "structure": {"cell": {"a": 7.296, "b": 12.492, "c": 11.449, "beta": 99.04}, "sites": [["Na", "4a", 0, 0.0117, 0], ["Na", "4a", 0.1061, 0.2989, 0.6366], ["Cd", "4a", 0.1664, 0.2502, 0.2873], ["Si", "4a", 0.0376, 0.365, 0.0126], ["Si", "4a", 0.3547, 0.024, 0.7635], ["S", "4a", 0.0991, 0.4348, 0.8494], ["S", "4a", 0.1013, 0.0511, 0.2727], ["S", "4a", 0.2952, 0.3427, 0.1193], ["S", "4a", 0.3492, 0.1822, 0.8172], ["S", "4a", 0.3743, 0.2743, 0.4868], ["S", "4a", 0.392, 0.0013, 0.5795]], "relaxed_in": "r²SCAN", "starting_structure": "a guess, made by putting other elements into another crystal's structure, and relaxing or resizing it with learned potentials"}, "ground_state": {"method": "r²SCAN", "program": "our DFT code", "energy_above_hull_meV_per_atom": 2, "magnetic_order": "none"}, "run_times": {"this_property": ["Our DFT code, r²SCAN single point with Bader charges (22 atoms, 75 k-points): 38 s on 16 vCPUs (Intel Xeon)."]}}